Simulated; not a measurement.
{"reaction": "Al(C2H5)2(CH3) + Al(CH3)3 → Al(C2H5)(CH3)2 + Al(C2H5)(CH3)2", "what": "Exchange of ligands in the gas: C2H5 on Al changes places with CH3 on the Al of Al(CH3)3.", "about": "One reaction of two uncharged molecules in the gas. The first is a precursor for atomic layer or chemical vapour deposition, a fragment of one or the product of its earlier exchanges, and the other a co-reactant, etchant, by-product or radical that it may meet. Such reactions run where doses overlap, and are only analogues of those on a surface. The reaction was listed by rule, so the same pair may react faster in another way, and its molecules may never have been made. Each is taken as a monomer, though some, such as BH3 and many of Al's, dimerise. Formulas show which atoms are joined, and no multiple bonds.", "method": {"program": "PySCF 2.15.1, in Gaussian basis sets with density fitting. Elements beyond Kr have scalar-relativistic core potentials, and lighter ones no relativity.", "search": "The learned potential OrbMol-v2 searched each molecule's shapes, conformers and spins. It sought the path from random guesses with the bonds half made, and by drawing the free molecules together, and followed each saddle down on both sides. Isomers of one complex are taken to interconvert freely.", "structures": "The lowest few forms of each molecule and the lowest path's saddles were relaxed in ωB97X-D3(BJ), in def2-TZVP with def2-SVP on C and H. So were that path's intermediates, and the reactants' complex and the deepest one where the potential binds them by over 34 kJ/mol, in one whole spin. That functional also gave the harmonic vibrations (by finite differences), the dipoles, the Mayer bond orders and the Hirshfeld charges, whose free atoms are spherical, spin-restricted Hartree–Fock ones.", "energies": "Single points on those structures in def2-TZVPD, with no counterpoise correction. ωB97M-V is the main method, and each molecule has the spin that is lowest in it. Open shells are unrestricted, and so is a singlet saddle, pair's complex or molecule with a partly filled d shell, where ωB97X-D3(BJ) finds that lower. Those states were tested for stability only in that functional, from which the others start. The d⁰ molecules of Cr, Ru and Os were tested too, unless a doubt says otherwise, but are taken as open shells only where all four functionals prefer that by 8 kJ/mol or more, since exact exchange favours it. Other singlet molecules are restricted and untested. r²SCAN has no exact exchange, and usually puts barriers too low. Spin–orbit coupling is left out, but for the levels of free O, OH and halogen atoms, which are from separate first-order PBE0 runs in our DFT code.", "CCSD(T)": "On restricted Hartree–Fock orbitals with a frozen core, in def2-TZVPP, plus MP2's change on going to def2-QZVPP. It isn't extrapolated to a complete basis. Transition metals' outer s and p shells, and the d shells of Ga to Br and In to I, are correlated in these valence bases with no counterpoise correction, which overbinds their saddles and complexes (by up to 26 kJ/mol, or 39%, in a few tests in MP2).", "thermal_terms": "Ideal gases at 1 bar, of rigid rotors with unscaled harmonic vibrations, each in one conformer. The entropy of modes under about 100 cm⁻¹ is damped by Grimme's formula. All the methods share these terms.", "rates": "Transition-state theory from the free reactants over each saddle, with Eckart's tunnelling. That is in series with their meeting, as hard spheres 5 Å across, and with the products' parting, by detailed balance with such a meeting (or for a single product, with its falling apart at kT/h). They're forward rates, in the limit of high pressure, with any complex in a steady state. An error of 10 kJ/mol changes one eightfold at 300 °C. The shared entropies' error can be tenfold too, and isn't in the spread."}, "known_errors": ["Against measurements on small molecules, ωB97M-V missed three of our five marks. Its reaction enthalpies are off by 7 kJ/mol on average (8%) in 27 cases with no transition metal, which passed, and by 20 (24%) in 14 with one, which missed. Its 16 rates of abstraction are off threefold on average, which passed. Its 12 other rates are off twentyfold, and their changes between like cases by 106%, which missed. The worst are its only two of transition metals: Ti(NMe2)4 with NH3 is ten million times too slow, for no known reason, and Fe(CO)4 with H2, which changes spin, 20,000 times too fast. Its 20 activation energies are off by 7 kJ/mol (42%), which missed. In that order CCSD(T), which lacks that Ti case, is off by 6%, 16%, elevenfold, eightfold and 21%. Four more cases have no calculated rate. Nearly all the rates are of silanes and germanes, and none is of Mo, W, Ru, Rh or Ir, nor of an exchange between centres, a silylation, an addition to an oxo or a transfer of O.", "In 47 random cases with a rate, most of them small, a separate search from other random starts gave one over ten times higher in 1 (2%), by 300,000 times, and over ten times lower in 2.", "DFT refines only the potential's lowest saddle for a stage, unless that fails. "], "molecules": {"Al(C2H5)2(CH3)": {"spin": "singlet", "reacting_bonds": ["Al–C 1.96 Å, order 1.02"], "charges_e": ["Al +0.58"], "dipole_D": 0.1, "symmetry_number": 1}, "Al(CH3)3": {"spin": "singlet", "reacting_bonds": ["Al–C 1.96 Å, order 1.05"], "dipole_D": 0.01, "symmetry_number": 6}, "Al(C2H5)(CH3)2": {"spin": "singlet", "reacting_bonds": ["Al–C 1.96 Å, order 1.07", "Al–C 1.96 Å, order 1.01"], "charges_e": ["Al +0.58"], "dipole_D": 0.1, "symmetry_number": 1}}, "reaction_enthalpy_at_298_K_kJ_mol": {"ωB97M-V": -0.4, "PW6B95-D3(BJ)": -0.3, "PBE0-D3(BJ)": -0.3, "r²SCAN-D4": -0.4, "CCSD(T)": -0.3, "range": "0.1 kJ/mol, of values near zero", "signs": "too near zero to tell"}, "of_which_zero_point_kJ_mol": 0.2, "reaction_entropy_at_298_K_J_mol_K": 14.2, "ωB97M-V_reaction_free_energy_at_1_bar_kJ_mol": {"100 °C": -5.7, "200 °C": -7.3, "300 °C": -8.8, "400 °C": -10.4}, "paths": [{"whole_spin": "singlet", "tries": 88, "path": "The lowest found. A lower one may exist.", "stages": [{"no_barrier": "On the potential the free reactants can fall together into an intermediate with both the old and the new bonds with no barrier. ωB97X-D3(BJ) single points at 21 places on that approach, from +7 to -122 kJ/mol over those molecules in their lowest spins, show none over 4 kJ/mol, though one between two of them wouldn't show, and that functional and basis tend to bind more than ωB97M-V does."}, {"no_barrier": "On the potential the free products can fall together into an intermediate with both the old and the new bonds with no barrier. ωB97X-D3(BJ) single points at 22 places on that approach, from +5 to -121 kJ/mol over those molecules in their lowest spins, show none over 4 kJ/mol, though one between two of them wouldn't show, and that functional and basis tend to bind more than ωB97M-V does."}], "lowest_complexes_found": [{"what": "the reactants' complex", "enthalpy_over_the_free_reactants_at_298_K_kJ_mol": {"ωB97M-V": -89.6, "PW6B95-D3(BJ)": -95.7, "PBE0-D3(BJ)": -99.0, "r²SCAN-D4": -99.1, "range": "9.5 kJ/mol, 10% of their mean size", "signs": "agree"}, "entropy_at_298_K_J_mol_K": -200.4, "parting": ["Al–C 1.97 Å, order 1.10", "Al–C 2.13 Å, order 0.57"], "forming": ["Al–C 2.12 Å, order 0.62", "Al–C 3.73 Å, order 0.00"], "other_bonds_between_the_two": ["Al–Al 2.56 Å, order 0.23", "C–Al 2.12 Å, order 0.56"], "charge_on_the_first_reactants_atoms_e": 0.0}, {"what": "the products' complex", "enthalpy_over_the_free_reactants_at_298_K_kJ_mol": {"ωB97M-V": -88.8, "PW6B95-D3(BJ)": -94.8, "PBE0-D3(BJ)": -97.6, "r²SCAN-D4": -98.5, "range": "9.7 kJ/mol, 10% of their mean size", "signs": "agree"}, "entropy_at_298_K_J_mol_K": -215.1, "parting": ["Al–C 3.66 Å, order 0.00", "Al–C 2.13 Å, order 0.60"], "forming": ["Al–C 2.12 Å, order 0.59", "Al–C 1.96 Å, order 1.08"], "other_bonds_between_the_two": ["Al–Al 2.55 Å, order 0.25", "Al–C 2.13 Å, order 0.60"], "charge_on_the_first_reactants_atoms_e": -0.15}, {"what": "an intermediate with both the old and the new bonds", "enthalpy_over_the_free_reactants_at_298_K_kJ_mol": {"ωB97M-V": -88.8, "PW6B95-D3(BJ)": -95.2, "PBE0-D3(BJ)": -97.6, "r²SCAN-D4": -98.2, "range": "9.4 kJ/mol, 10% of their mean size", "signs": "agree"}, "entropy_at_298_K_J_mol_K": -213.1, "parting": ["Al–C 2.14 Å, order 0.56", "Al–C 2.13 Å, order 0.57"], "forming": ["Al–C 2.13 Å, order 0.62", "Al–C 2.14 Å, order 0.53"], "other_bonds_between_the_two": ["Al–Al 2.54 Å, order 0.22"], "charge_on_the_first_reactants_atoms_e": 0.01}]}], "rates": {"no_saddle": "The methods enter only by the reaction's free energy, so their agreement says nothing of the rate's error.", "°C": [100, 200, 300, 400], "log10_rate_constant_cm3_per_molecule_and_s": {"hard spheres": [-9.6, -9.5, -9.5, -9.5]}, "ωB97M-V_log10_chance_per_collision": [-0.1, -0.1, -0.1, -0.1], "ωB97M-V_limited_at_300_°C_by": "the reactants' meeting, so this is only a ceiling, and the need to line up can make the real rate far lower"}, "run_times": ["search over shapes, conformers and spins, with the learned potential OrbMol-v2, 3 runs (13 to 19 atoms): 26 to 76 s each on 4 vCPUs (AMD EPYC).", "ωB97X-D3(BJ) relaxations and vibrations, and single points in four functionals, in PySCF (19 atoms): 505 s on 8 vCPUs (AMD EPYC).", "ωB97X-D3(BJ) relaxations and vibrations, and single points in four functionals, in PySCF, 2 runs (13 to 16 atoms): 320 to 486 s each on 4 vCPUs (AMD EPYC).", "search for a reaction's path, with the learned potential OrbMol-v2 (32 atoms): 1,521 s on 16 vCPUs (AMD EPYC).", "ωB97X-D3(BJ) single points along a path, in PySCF, 2 runs (32 atoms): 331 to 424 s each on 8 vCPUs (AMD EPYC).", "ωB97X-D3(BJ) relaxation of a complex, its vibrations, and single points in four functionals, in PySCF, 3 runs (32 atoms): 2,905 to 6,155 s each on 8 vCPUs (AMD EPYC).", "CCSD(T) in a triple-zeta basis, and MP2 in that and a quadruple-zeta one, in PySCF, 2 runs (16 to 19 atoms): 735 to 1,734 s each on 16 vCPUs (AMD EPYC).", "CCSD(T) in a triple-zeta basis, and MP2 in that and a quadruple-zeta one, in PySCF (13 atoms): 398 s on 8 vCPUs (AMD EPYC)."]}